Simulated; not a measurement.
{"formula": "Fr2TiTe3", "space_group": "Cmcm", "property": "Bader charges", "method": {"name": "r²SCAN+rVV10, with Bader's analysis of the density", "program": "our DFT code", "known_error": "In our tests on over 100 crystals, our DFT code's and VASP's mean charges of an element differed by 0.01 e in the median, and by about 0.3 e at most, in perchlorates, where our DFT code's match a calculation with all the electrons."}, "notes": ["Sites are numbered by element in the order of the structure's list, and are given only where an element's atoms differ by 0.05 e or more.", "A Bader charge is not an oxidation state: in a salt it's usually smaller, and in an alloy it also counts how the atoms share the space.", "Our own script averages the atoms' charges, and gives any maximum of the density on a bond between two like atoms of a non-metal or metalloid to those atoms.", "The values leave out spin–orbit coupling.", "The remaining notes are on the crystal's structure and ground state.", "Nearly all the compounds of Fr from which the hull is built are copies of like elements' compounds, so a missing competing phase is likelier than usual.", "Without spin–orbit coupling, a narrow gap in r²SCAN+rVV10 of a compound of Sb, Te, Hg or Tl can be too wide as well as too narrow."], "values": {"mean_charges_e": {"Fr": 0.78, "Ti": 1.52, "Te": -1.02}, "charges_of_unlike_sites_e": {"Te1": -1.07, "Te2": -1.0}, "mean_basin_volumes_Å3": {"Fr": 46.0, "Ti": 12.0, "Te": 51.7}}, "structure": {"cell": {"a": 13.705, "b": 10.24, "c": 7.382}, "sites": [["Fr", "8g", 0.1507, 0.1663, 0.25], ["Ti", "4c", 0, 0.5799, 0.25], ["Te", "4c", 0, 0.8323, 0.25], ["Te", "8e", 0.3646, 0, 0]], "relaxed_in": "r²SCAN+rVV10", "starting_structure": "a guess, made by putting other elements into another crystal's structure, with its cell estimated from like compounds, by learned potentials and a fit to DFT's volumes"}, "ground_state": {"method": "r²SCAN+rVV10", "program": "our DFT code", "energy_above_hull_meV_per_atom": 0, "magnetic_order": "none"}, "run_times": {"this_property": ["Our DFT code, r²SCAN+rVV10 single point with Bader charges (12 atoms, 105 k-points): 16 s on 16 vCPUs (AMD EPYC)."]}}